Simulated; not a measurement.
{"formula": "CsAgS4", "space_group": "P2_12_12_1", "property": "Bader charges", "method": {"name": "r²SCAN+rVV10, with Bader's analysis of the density", "program": "our DFT code", "known_error": "In our tests on over 100 crystals, our DFT code's and VASP's mean charges of an element differed by 0.01 e in the median, and by about 0.3 e at most, in perchlorates, where our DFT code's match a calculation with all the electrons."}, "notes": ["Sites are numbered by element in the order of the structure's list, and are given only where an element's atoms differ by 0.05 e or more.", "A Bader charge is not an oxidation state: in a salt it's usually smaller, and in an alloy it also counts how the atoms share the space.", "Our own script averages the atoms' charges, and gives any maximum of the density on a bond between two like atoms of a non-metal or metalloid to those atoms.", "The remaining notes are on the crystal's structure and ground state.", "r²SCAN+rVV10 puts Cu's and Ag's filled d levels too high, so such a compound's gap is typically 0.6 to 1.1 eV too narrow, and can close."], "structure": {"cell": {"a": 5.545, "b": 8.704, "c": 13.391}, "sites": [["Cs", "4a", 0.1475, 0.0701, 0.3369], ["Ag", "4a", 0.0474, 0.1309, 0.0566], ["S", "4a", 0.0812, 0.5616, 0.9173], ["S", "4a", 0.1294, 0.3626, 0.8321], ["S", "4a", 0.111, 0.6982, 0.6131], ["S", "4a", 0.2279, 0.8742, 0.1011]], "relaxed_in": "r²SCAN+rVV10", "starting_structure": "a guess, made by putting other elements into another crystal's structure, and relaxing or resizing it with learned potentials"}, "values": {"mean_charges_e": {"Cs": 0.83, "Ag": 0.38, "S": -0.3}, "charges_of_unlike_sites_e": {"S1": -0.12, "S2": -0.14, "S3": -0.46, "S4": -0.5}, "mean_basin_volumes_Å3": {"Cs": 36.1, "Ag": 21.1, "S": 26.1}}, "ground_state": {"method": "r²SCAN+rVV10", "program": "our DFT code", "energy_above_hull_meV_per_atom": 4, "magnetic_order": "none"}, "run_times": {"this_property": ["Our DFT code, r²SCAN+rVV10 single point with Bader charges (24 atoms, 60 k-points): 33 s on 16 vCPUs (Intel Xeon)."]}}